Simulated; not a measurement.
{"formula": "Na4Ra3Sb4", "space_group": "Immm", "property": "band gap", "method": {"name": "HSE06, without phonons or spin–orbit coupling, but for the values that name the coupling", "program": "dft", "known_error": "In our tests on 27 semiconductors to which it gave under 1 eV, HSE06 missed the measured gap by 0.2 eV on average."}, "notes": ["HSE06's band edges were sought on its k-mesh, at points where the ground state's bands lie at or near their edges, and where its own levels pointed to a narrower gap. So a place that symmetry doesn't fix is usually taken from those bands, and is only rough.", "The change that spin–orbit coupling makes to the gap is from HSE06 made self-consistent with it.", "Coordinates of k are in the reciprocal axes of the conventional cell.", "The remaining notes are on the crystal's structure and ground state.", "Nearly all the compounds of Ra from which the hull is built are copies of like elements' compounds, so a missing competing phase is likelier than usual."], "structure": {"cell": {"a": 5.29, "b": 8.16, "c": 17.421}, "sites": [["Na", "8l", 0, 0.3022, 0.3246], ["Ra", "2a", 0, 0, 0], ["Ra", "4j", 0.5, 0, 0.3706], ["Sb", "4h", 0, 0.1764, 0.5], ["Sb", "4i", 0, 0, 0.2106]], "relaxed_in": "r²SCAN+rVV10", "starting_structure": "a guess, made by putting other elements into another crystal's structure, with its cell estimated from like compounds, by learned potentials and a fit to DFT's volumes"}, "values": {"band_gap_eV": 0.3, "gap_type": "indirect", "valence_top_at": "zone-boundary point k = (0, 0, 1)", "conduction_bottom_at": "near k = (0, 0.49, 0.03)", "least_direct_gap_eV": 0.55, "least_direct_gap_at": "near k = (0, 0.47, 0)", "band_gap_with_spin_orbit_eV": 0.26, "least_direct_gap_with_spin_orbit_eV": 0.36}, "ground_state": {"method": "r²SCAN+rVV10", "program": "dft", "energy_above_hull_meV_per_atom": 0, "band_gap_eV": 0.06, "band_gap_with_spin_orbit_eV": 0.0, "magnetic_order": "none"}, "run_times": {"this_property": ["HSE06 single point with band energies, 10 runs (11 atoms): from 23 s (16 k-points, bands at 3 k-points) to 66 s (48 k-points, bands at 11 k-points) on 32 vCPUs (Intel Xeon), summing to 6.8 min.", "HSE06+SOC single point with band energies, 3 runs (11 atoms, 32 k-points): from 87 min (bands at 2 k-points) to 5.4 h (bands at 15 k-points) on 32 vCPUs (Intel Xeon), summing to 12 h.", "Together these used 388 vCPU-hours."]}}